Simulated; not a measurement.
{"formula": "PdB2S4O16", "space_group": "P-1", "property": "Bader charges", "method": {"name": "r²SCAN+rVV10, with Bader's analysis of the density", "program": "our DFT code", "known_error": "In our tests on over 100 crystals, our DFT code's and VASP's mean charges of an element differed by 0.01 e in the median, and by about 0.3 e at most, in perchlorates, where our DFT code's match a calculation with all the electrons."}, "notes": ["Sites are numbered by element in the order of the structure's list, and are given only where an element's atoms differ by 0.05 e or more.", "A Bader charge is not an oxidation state: in a salt it's usually smaller, and in an alloy it also counts how the atoms share the space.", "Our own script averages the atoms' charges, and gives any maximum of the density on a bond between two like atoms of a non-metal or metalloid to those atoms.", "The remaining notes are on the crystal's structure and ground state.", "In our tests on compounds of Rh, Ir, Pd, Pt or Au with oxygen or a halogen, the gap in r²SCAN+rVV10 was typically 30 to 50% narrower than HSE06's, which may itself be too wide."], "values": {"mean_charges_e": {"Pd": 1.12, "B": 2.46, "S": 4.05, "O": -1.39}, "charges_of_unlike_sites_e": {"O1": -1.29, "O2": -1.47, "O3": -1.27, "O4": -1.48, "O5": -1.46, "O6": -1.46, "O7": -1.34, "O8": -1.35}, "mean_basin_volumes_Å3": {"Pd": 16.5, "B": 1.1, "S": 3.6, "O": 15.0}}, "structure": {"cell": {"a": 5.294, "b": 7.163, "c": 7.909, "alpha": 73.63, "beta": 78.81, "gamma": 92.91}, "sites": [["Pd", "1a", 0, 0, 0], ["B", "2i", 0.1022, 0.2787, 0.4781], ["S", "2i", 0.0754, 0.4266, 0.7605], ["S", "2i", 0.2669, 1.0117, 0.3128], ["O", "2i", 0.0639, 0.0832, 0.2145], ["O", "2i", 0.1158, 0.4369, 0.3119], ["O", "2i", 0.1074, 0.7366, 0.109], ["O", "2i", 0.168, 0.8069, 0.4468], ["O", "2i", 0.2147, 0.3568, 0.6038], ["O", "2i", 0.2818, 0.1398, 0.4364], ["O", "2i", 0.2648, 0.5151, 0.8257], ["O", "2i", 0.5152, 1.0035, 0.2128]], "relaxed_in": "r²SCAN+rVV10", "starting_structure": "a guess, made by putting other elements into another crystal's structure, and relaxing or resizing it with learned potentials"}, "ground_state": {"method": "r²SCAN+rVV10", "program": "our DFT code", "energy_above_hull_meV_per_atom": 6, "magnetic_order": "none"}, "notes_on_the_results": {"notes": ["The basins leave out 3% of the cell, where the density is under 0.001 electrons per bohr³."]}, "run_times": {"this_property": ["Our DFT code, r²SCAN+rVV10 single point with Bader charges (23 atoms, 144 k-points): 27 s on 16 vCPUs (AMD EPYC)."]}}